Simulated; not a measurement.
{"property": "nucleation of a metal on a surface: a small cluster, flat against heaped", "metal": "In", "atoms": 4, "substrate": "TiN(111), with a full layer of F in the places of the next N", "series": ["In clusters on TiN(111), with a full layer of F in the places of the next N, by the number of atoms", "Clusters of 4 atoms on TiN(111), with a full layer of F in the places of the next N, by the metal", "Clusters of 4 In atoms, by the substrate"], "slab": "The slab was cut from the bulk crystal, with 7 atomic layers, of which 4 are Ti. The lowest 3 are held at the bulk's places. A held layer of O covers its back. Its cell has 108 atoms. The full, ordered layer is an idealised ending.", "method": "Plane-wave PAW DFT, with a dipole correction, a 3×3 k-mesh and 0.15 eV of Gaussian smearing, from which the energies are extrapolated to none. r²SCAN+rVV10 (cutoff 570 eV) chose the structures. RPBE (510 eV) and PBEsol (510 eV) relaxed those again wherever they give a value, with no wider search. All are on r²SCAN+rVV10's lattice. In the DFT code each final energy had a search for lower electronic states with collinear spins, which doesn't try every magnetic order. There is no spin–orbit, zero-point or thermal term, and no vibrations were calculated. The free atom is in each method's lowest state, which needn't be the real atom's.", "search": "The learned potentials PET-MAD-S v1.6.0 and PET-OMat-S v1.0.0 (with D3) and a third one relaxed 470 random, grown and altered starts, and any that split or came within 4.3 Å of its periodic image was dropped. r²SCAN+rVV10 at 450 eV on a 2×2 k-mesh shifted off Γ began to relax 19 of their low structures, and went on with 8, of which 4 had the full settings. A potential also chose some of the relaxations' steps, but every structure here ends on DFT's own forces (at most 0.06 eV/Å, or 0.08 in the other relaxed methods).", "definitions": "A cluster is heaped if an atom sits on top of others, or stands over 1.2 Å above one and clearly further from the slab, so an upright one counts. Any other is called flat, and can be tilted, puckered or even three-dimensional. Either may be a saddle. One under which a bond of the slab has parted counts apart, as reacted. Reactions, alloying and defects weren't searched for. But for their difference, the energies are of the lower of flat and heaped, and a positive binding is a gain.", "known_errors": "This method missed our own marks against measurements. In r²SCAN+rVV10, dimers' binding on metals had a median error of 47% (0.09 eV; always guessing the measured median gives 34%), too strong in 6 of 14, with the right sign in 10 of 11 changes over 0.1 eV. Lone atoms' binding, nearly all on metals, had a median error of 26% (0.53 eV; always guessing the measured median gives 15%), too strong in 21 of 26, with the right sign in 48 of 62 changes over 0.1 eV. Whether the flat cluster of six is the lower gave the observed wetting in 50 of 59 pairs, and wrongly said 'wets' in 9 and 'does not wet' in 0, while guessing that metals alone are wetted gets 50. No nitride, silica or passivated face was among these. A search of twice the effort from another seed, on 25 random pairs of this sort, ended over 0.1 eV lower for 8 of 129 structures and as much higher for 1 (by at most 1.2 eV, or 11% of that one's binding against free atoms). It found 6 forms that the first hadn't, and missed 3. With a denser mesh (and a metal one layer thicker) or a wider sheet, the binding per atom of 12 clusters of four against free atoms moved by at most 0.09 eV (2%). Heaped less flat moved by at most 0.11 eV (10% of its mean size), but for one case whose new search missed the lowest heap, by 2.0 eV.", "doubts": ["Some of these results are doubtful; see the notes after them."], "energies_eV": {"heaped less flat, for the whole cluster (positive if flat is lower)": {"r²SCAN+rVV10": 0.51, "RPBE": 0.39, "PBEsol": 0.37}, "binding per atom, against lone adatoms": {"r²SCAN+rVV10": 0.56, "RPBE": 0.38, "PBEsol": 0.52}, "binding of the last atom, against a lone adatom": {"r²SCAN+rVV10": 1.3, "PBEsol": 1.29}, "binding per atom, against free atoms": {"r²SCAN+rVV10": 1.48, "RPBE": 1.12, "PBEsol": 1.44}, "binding against two clusters, of 2 and 2 atoms": {"r²SCAN+rVV10": 1.62, "RPBE": 1.35, "PBEsol": 1.8}}, "agreement_on_the_sign": {"heaped less flat, for the whole cluster (positive if flat is lower)": "all 3 methods agree", "binding per atom, against lone adatoms": "all 3 methods agree"}, "structures_in_r²SCAN+rVV10": {"surface_cell_ang": [[10.35, 0.0], [-5.17, 8.96]], "flat": {"shape": "planar", "raised_atoms": 0, "distances_between_neighbours_ang": [3.01, 3.02, 3.02, 3.02], "each_atom's_nearest_in_the_slab_ang": ["F 2.75", "F 2.74", "F 2.74", "F 2.74"], "heights_over_the_clean_slab's_highest_atom_but_H_ang": [2.71, 2.76, 2.72, 2.75], "largest_move_of_a_slab_atom_but_H_ang": 0.07, "bader_charge_e": 0.6, "atoms'_Hirshfeld_moments_muB": [-0.1, -0.1, -0.1, -0.1], "moment_of_the_cell_muB": -0.6, "work_function_eV": 3.55, "binding_within_the_cluster_lifted_off_and_frozen_eV": 5.08, "binding_of_that_frozen_cluster_to_the_slab_eV": 0.82, "distance_to_its_periodic_image_ang": 6.0, "atoms_from_its_middle_ang": ["In -1.82 -1.06 -0.03", "In 1.08 -1.86 0.03", "In 1.83 1.06 -0.01", "In -1.08 1.87 0.01"], "nearest_slab_atoms_ang": ["F -1.24 2.18 -2.70", "F 1.34 0.71 -2.69", "F 1.32 -2.26 -2.67", "F -1.26 -0.79 -2.70"]}, "heaped": {"shape": "three-dimensional", "raised_atoms": 1, "distances_between_neighbours_ang": [2.75, 3.14, 3.16, 3.28, 3.29], "each_atom's_nearest_in_the_slab_ang": ["F 2.84", "F 5.07", "F 2.61", "F 2.82"], "heights_over_the_clean_slab's_highest_atom_but_H_ang": [2.79, 4.87, 2.67, 2.73], "largest_move_of_a_slab_atom_but_H_ang": 0.08, "bader_charge_e": 0.53, "atoms'_Hirshfeld_moments_muB": [-0.1, 0.1, -0.4, -0.1], "moment_of_the_cell_muB": -0.4, "work_function_eV": 3.74, "binding_within_the_cluster_lifted_off_and_frozen_eV": 4.66, "binding_of_that_frozen_cluster_to_the_slab_eV": 0.73, "distance_to_its_periodic_image_ang": 6.7, "atoms_from_its_middle_ang": ["In -2.28 0.52 -0.48", "In 0.01 -0.01 1.61", "In 0.89 1.37 -0.60", "In 1.38 -1.88 -0.53"], "nearest_slab_atoms_ang": ["F 0.97 1.63 -3.19", "F 1.00 -1.34 -3.28", "F -1.57 0.17 -3.21"]}}, "lone_adatom": {"binding_against_the_free_atom_eV": {"r²SCAN+rVV10": 0.91, "RPBE": 0.74, "PBEsol": 0.92}, "in_r²SCAN+rVV10": {"each_atom's_nearest_in_the_slab_ang": ["F 2.47, F 2.47, F 2.47"], "heights_over_the_clean_slab's_highest_atom_but_H_ang": [1.98], "largest_move_of_a_slab_atom_but_H_ang": 0.2, "bader_charge_e": 0.88, "atoms'_Hirshfeld_moments_muB": [0.0], "moment_of_the_cell_muB": 0.0, "work_function_eV": 2.81}}, "free_atom's_unpaired_electrons": {"r²SCAN+rVV10": 1.0, "RPBE": 1.0, "PBEsol": 1.0}, "clean_slab_in_r²SCAN+rVV10": {"work_function_eV": 4.28}, "other_runs": "Those of the lone adatom, the clean slab and the other references are in this pair's record of two atoms, and each smaller cluster's in its own.", "notes_on_the_results": {"doubts": ["With 3 In a learned potential gave a lower structure that came too near its periodic image, such as an endless chain, so a larger cell may hold a lower and longer shape."]}, "run_times": ["relaxations with a learned potential, and not DFT, 5 runs (112 atoms): 2 to 22 s each on one shared H100.", "search for a cluster's structures on the learned potential PET-MAD-S v1.6.0 (112 atoms): 478 s on 8 vCPUs (AMD EPYC).", "search for a cluster's structures on the learned potential PET-OMat-S v1.0.0 (112 atoms): 373 s on 8 vCPUs (AMD EPYC).", "r²SCAN+rVV10 points of a first look at a cluster, in the DFT code, 4 runs (112 atoms): 12 to 28 s each on one H100.", "r²SCAN+rVV10 points of a first look at a cluster (first steps chosen on PET-OMat-S v1.0.0, corrected to them), in the DFT code, 9 runs (112 atoms): 18 to 34 s each on one H100.", "r²SCAN+rVV10 points of a first look at a cluster (first steps chosen on PET-MAD-S v1.6.0, corrected to them), in the DFT code, 6 runs (112 atoms): 19 to 23 s each on one H100.", "r²SCAN+rVV10 points that relax a cluster (first steps chosen on PET-OMat-S v1.0.0, corrected to them), in the DFT code, 3 runs (112 atoms): 15 to 23 s each on one H100.", "r²SCAN+rVV10 points that relax a cluster (first steps chosen on PET-MAD-S v1.6.0, corrected to them), in the DFT code, 4 runs (112 atoms): 41 to 46 s each on one H100.", "r²SCAN+rVV10 points that relax a cluster, with the search for lower states (first steps chosen on PET-MAD-S v1.6.0, corrected to them), in the DFT code, 3 runs (112 atoms): 98 to 194 s each on one H100.", "r²SCAN+rVV10 points that relax a cluster, with the search for lower states (first steps chosen on PET-OMat-S v1.0.0, corrected to them), in the DFT code (112 atoms): 90 s on one H100.", "RPBE points that relax a cluster, with the search for lower states (first steps chosen on PET-MAD-S v1.6.0, corrected to them), in the DFT code, 2 runs (112 atoms): 94 to 100 s each on one H100.", "PBEsol points that relax a cluster, with the search for lower states (first steps chosen on PET-MAD-S v1.6.0, corrected to them), in the DFT code, 2 runs (112 atoms): 58 to 83 s each on one H100.", "r²SCAN+rVV10 single points of a cluster lifted off its slab, with the search for lower states, in the DFT code, 2 runs (4 atoms): 12 s each on one H100."]}